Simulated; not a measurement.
{"formula": "Ta5Nb2Ni6", "space_group": "R-3m", "property": "orbital make-up of the electronic states", "method": {"name": "r²SCAN, with Löwdin's projections of the states", "program": "our DFT code", "known_error": "In our tests on 61 crystals, our DFT code and VASP agreed within 0.05 eV on a centre and 1 point on a share nine times in ten, but another choice of orbitals often changes a share by 10 to 60% of itself, and typically moves a centre by 0.1 eV, or by 0.3 for an early metal's d and 0.7 for a metal's p."}, "notes": ["Our DFT code projects the states on free atoms' orbitals, made orthogonal by Löwdin's method, and our own script averages over energy, so counts and shares are approximate.", "A shell's centre is the mean energy of the middle 80% of its filled states, over all its element's atoms, and its marks are the means around their 10% and 90% points. Its count includes its share of the bonds, so a formally empty shell has one too.", "Energies are from the Fermi level, and states are counted down to −12 eV, or −17 for Ta 5d and Nb 4d. A shell may have gaps between its marks, so its centre is a mean and needn't be a level. Weight in a distant band can pull a mark far out, and the centre too.", "Densities of states are of both spins, and are converged to about 5%, except beside narrow peaks and in dips. Those at the Fermi level are averaged over about 0.1 eV, so beside a steep edge they take in its tail.", "The rest of the states lies in shells that aren't named, such as most elements' outer s, or in no orbital, as between the atoms. Most metals' empty p shells aren't projected on, so their neighbours' counts and shares take in part of that weight.", "These states are calculated without spin–orbit coupling, which would split Ta 5d."], "values": {"filled_shells": {"Ta 5d": {"electrons_per_atom": 4.1, "centre_eV": -2.52, "lower_mark_eV": -4.8, "upper_mark_eV": -0.5}, "Nb 4d": {"electrons_per_atom": 4.4, "centre_eV": -2.16, "lower_mark_eV": -4.6, "upper_mark_eV": -0.3}, "Ni 3d": {"electrons_per_atom": 8.7, "centre_eV": -2.47, "lower_mark_eV": -4.0, "upper_mark_eV": -1.0}}, "states_at_the_fermi_level_per_eV_per_atom": 1.04, "mean_states_per_eV_per_atom_in_ranges_from_the_fermi_level": {"−1.5 to 0 eV": 1.09, "−0.3 to 0 eV": 1.04, "0 to 0.3 eV": 0.84, "0 to 1.5 eV": 0.76}, "shares_at_the_fermi_level_percent": {"Ni 3d": 36, "Ta 5d": 33, "Nb 4d": 21, "the rest": 9}, "states_at_the_fermi_level_per_eV_per_atom_of_its_element": {"Ta 5d": 0.9, "Nb 4d": 1.42, "Ni 3d": 0.81}}, "structure": {"cell": {"a": 4.892, "c": 26.84}, "sites": [["Ta", "3a", 0, 0, 0], ["Ta", "6c", 0, 0, 0.1645], ["Ta", "6c", 0, 0, 0.4506], ["Nb", "6c", 0, 0, 0.3454], ["Ni", "18h", 0.1639, 0.8361, 0.7454]], "relaxed_in": "r²SCAN", "starting_structure": "a guess, made by putting other elements into another crystal's structure, and relaxing or resizing it with learned potentials"}, "ground_state": {"method": "r²SCAN", "program": "our DFT code", "energy_above_hull_meV_per_atom": 0, "magnetic_order": "none"}, "notes_on_the_results": {"notes": ["Within 1.5 eV of the Fermi level the density of states, per eV and atom and averaged over about 0.1 eV, is highest (2.00) at the lower end of that range. Within 1.5 eV of the Fermi level it is lowest (0.51) at the upper end of that range."]}, "run_times": {"this_property": ["Our DFT code, r²SCAN single point with density of states (13 atoms, 9×9×9 k-mesh, 16×16×16 k-mesh for the density of states): 55 s on 16 vCPUs (AMD EPYC)."]}}